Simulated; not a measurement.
{"material": "Aem2 Ta₃S₂(010) on F-43m HfPdSn(110)", "family": "metals on semiconductors and insulators", "design": {"substrate": "HfPdSn", "film": "Ta3S2", "fit": 1}, "method": "One abrupt interface between two stoichiometric slabs in vacuum, at 0 K, with the film strained to the substrate. Indices are on the axes of each space group's standard setting. Each crystal was relaxed beforehand in r²SCAN+rVV10 in VASP. The learned potential PET-MAD ranked its faces and endings, and with D3 chose the arrangement, and but for magnetic metals and some other magnets set the film's thinning and inner displacements and each slab's far face, which DFT holds as they are. r²SCAN+rVV10 in our DFT code (PAW, 480 eV, dipole correction) relaxed up to 6 Å on each side of the interface, and the same atoms of each slab alone, for up to three pairs of endings. The values are those of the pair with the highest work of separation less the cost of its two cuts, which is the potential's less what the bare slabs gain in DFT. Band edges are those of the unstrained bulk crystals in HSE06, plus any spin–orbit shift from r²SCAN in VASP, lined up by the atoms' potentials in each slab's middle, and followed to the interface along any field there.", "check_against_measurements": {"summary": "The barriers were compared with published measurements on 249 pairs, whatever face was measured and with a pair's two barriers related by its measured gap, and were 0.45 eV off for electrons and 0.53 for holes (root mean square), with the largest misses on wide gaps. Their differences between two substrates under one metal beat predicting none, though for electrons only narrowly without the gaps of over 5 eV, but those between two metals on one substrate didn't: they were 0.44 eV off against 0.38, though 70% of those measured at 0.2 eV or more had the right sign. The works were compared with those of 62 pairs, mostly from liquid drops on ceramics or glass and then raised by 28% (the median by which the solid metals' calculated surface energies exceed their liquids' measured surface tensions), and were 0.76 J/m² too high on average, most of all on nitrides, SiC and diamond, and their differences were worse than predicting none (1.04 against 0.54 J/m²). The dipole is unchecked. Where two metals' barriers were calculated to differ by 0.65 eV or more, the measured difference was typically a third of that, so a ranking of metals is the calculation's, and may not hold in real contacts. The 25 electron barriers that were calculated at 0.6 eV or less, with 1.5 eV or more for holes, were 0.5 eV too low on average. About a fifth of the library was added after this comparison: most of its magnets, ordered alloys and semimetals, every crystal of over 24 atoms, and those with Pr, Nd or a noble gas. Eleven electron barriers with those metals, seven of them Cr's, were then 0.77 eV off, or 0.43 without Cr on BN, which was 2.2 eV too low. Three more were stopped unfinished.", "properties": {"electron barrier": {"bar": "missed, with an error in a change of substrate of 0.63 eV, against a bar of 0.40 and 1.31 for predicting no change", "least_change_taken_as_resolved": "0.65 eV"}, "hole barrier": {"bar": "missed, with an error in a change of substrate of 0.80 eV, against a bar of 0.40 and 1.71 for predicting no change", "least_change_taken_as_resolved": "0.8 eV"}}, "failed": {"a barrier's change between two metals on one substrate": "an error of 0.44 eV, against a bar of 0.40 and 0.38 for predicting no change", "work of separation": "an error in a change of 1.04 J/m², against a bar of 0.45 and 0.54 for predicting no change"}}, "known_limit": "Against measurements of liquid metals on crystals with a gap, this method's works of separation did worse than predicting no change. They are those of ideal, clean faces, and can be many times the measured ones, above all on diamond, SiC and nitrides. Our DFT code often warns that a k-mesh, which is shifted off Γ, lacks the crystal's symmetry. For 107 bulk crystals with that warning, the HSE06 gaps were within 0.1 eV of VASP's. Its effect on the slabs is untested.", "warnings": ["Nothing tests how far the two crystals would react in time, or whether this interface could be grown. Other faces, endings or oxygen contents can give very different values."], "caution": "Some of these results are doubtful; see the notes after them.", "substrate": {"formula": "HfPdSn", "space_group": "F-43m", "lattice_lengths_A": [6.301, 6.301, 6.301], "face": "(110)", "cells_in_the_ending": 1, "outer_planes_before_relaxing": "HfPdSn, HfPdSn at 2.2 Å", "on_the_relaxed_bare_face": "each element's outermost atom lies at a depth of 0.0 Å for Sn, 0.3 Å for Pd and 0.3 Å for Hf", "hse06_gap_eV": 0.58, "r2scan_rvv10_gap_without_spin_orbit_coupling_eV": 0.48, "spin_orbit_coupling_included": true, "bare_ionisation_energy_eV": 4.68, "bare_electron_affinity_eV": 4.1}, "film": {"formula": "Ta3S2", "space_group": "Aem2", "lattice_lengths_A": [7.476, 17.226, 5.619], "face": "(010)", "cells_in_the_ending": 1, "outer_planes_before_relaxing": "S₂, Ta₂S₂ at 1.2 Å, Ta₂ at 2.2 Å", "on_the_relaxed_bare_face": "each element's outermost atom lies at a depth of 0.0 Å for S and 1.3 Å for Ta", "note": "The lattice lengths are the unstrained crystal's, and the bare levels the strained film's.", "bare_work_function_eV": 4.91}, "fit": "2 cells of Ta₃S₂(010) on 3 of HfPdSn(110), with [100] along [1-1-2], in 84.2 Å² and 170 atoms; the film is strained by +3.2% and −2.9% in the plane and +0.4% along its normal", "values": {"electron_barrier_eV": 0.27, "hole_barrier_eV": 0.31, "work_of_separation_J_per_m2": 1.19, "shortest_distance_across_A": 2.37, "interface_dipole_eV": 0.54}, "standard_errors": {}, "definitions": {"electron_barrier_eV": "The substrate's conduction edge less the Fermi level.", "hole_barrier_eV": "The Fermi level less the substrate's valence edge.", "work_of_separation_J_per_m2": "The energy to part the interface into two relaxed slabs, with the film still strained.", "shortest_distance_across_A": "The shortest distance between an atom of the substrate and one of the film.", "interface_dipole_eV": "How far joining raises the film's levels against the substrate's, from where a common vacuum level puts them."}, "search": ["the learned potential PET-MAD, with D3's dispersion, relaxed 32 placings, and has a work of separation of 1.43 J/m² for this one", "HfPdSn ends, before relaxing and in one cell of its face, in HfPdSn, HfPdSn at 2.2 Å", "Ta₃S₂ ends, before relaxing and in one cell of its face, in S₂, Ta₂S₂ at 1.2 Å, Ta₂ at 2.2 Å"], "other_endings": [], "bonding": "shortest distance across 2.37 Å (S–Pd, the film's atom first); contacts within 1.17 times their covalent radii and 0.7 Å of both atoms' shortest: S–Pd 4.7 per nm² at 2.37–2.75 Å, S–Hf 7.1 per nm² at 2.50–3.16 Å, Ta–Sn 2.4 per nm² at 3.23–3.33 Å, Ta–Hf 1.2 per nm² at 3.35 Å", "structure": {"cell_A": [[4.456, 6.301, 0.0], [-8.911, 6.301, 0.0], [0.0, 0.0, 51.2]], "symbols": "Hf Pd Sn Hf Pd Sn Hf Pd Sn Hf Pd Sn Hf Pd Sn Hf Pd Sn Hf Pd Sn Hf Pd Sn Hf Pd Sn Hf Pd Sn Hf Pd Sn Hf Pd Sn Hf Pd Sn Hf Pd Sn Hf Pd Sn Hf Pd Sn Hf Pd Sn Hf Pd Sn Hf Pd Sn Hf Pd Sn Hf Pd Sn Hf Pd Sn Hf Pd Sn Hf Pd Sn Hf Pd Sn Hf Pd Sn Hf Pd Sn Hf Pd Sn Hf Pd Sn Hf Pd Sn S S Ta Ta S S Ta Ta Ta Ta Ta Ta Ta Ta S S Ta Ta S S S S Ta Ta S S Ta Ta Ta Ta Ta Ta Ta Ta S S Ta Ta S S S S Ta Ta S S Ta Ta Ta Ta Ta Ta Ta Ta S S Ta Ta S S S S Ta Ta S S Ta Ta Ta Ta Ta Ta Ta Ta S S Ta Ta S S", "substrate_atoms": 90, "positions_from_the_learned_potential_A": [[-2.22, 9.42, 6.95], [0.0, 7.85, 6.91], [-2.23, 6.2, 6.63], [-4.45, 6.3, 9.01], [-6.68, 4.73, 9.09], [-4.46, 9.46, 9.07], [-2.23, 9.45, 11.29], [-4.46, 7.88, 11.29], [-2.23, 6.3, 11.29], [-0.0, 6.3, 13.52], [-2.23, 11.03, 13.52], [-4.46, 9.45, 13.52], [-2.23, 9.45, 15.75], [-4.46, 7.88, 15.75], [-2.23, 6.3, 15.75], [-4.46, 6.3, 17.98], [-2.23, 11.03, 17.98], [-0.0, 9.45, 17.98], [-2.23, 9.45, 20.2], [-0.0, 7.88, 20.2], [-2.23, 6.3, 20.2], [-4.45, 6.29, 22.42], [-6.69, 4.74, 22.42], [-4.46, 9.45, 22.43], [-2.2, 9.45, 24.6], [-4.47, 7.83, 24.62], [-2.24, 6.34, 24.62], [-4.47, 6.39, 27.12], [-6.7, 4.84, 26.76], [-4.37, 9.41, 26.74], [-6.68, 9.42, 6.95], [-4.45, 7.85, 6.91], [-6.68, 6.2, 6.63], [-8.91, 6.3, 9.01], [2.23, 4.73, 9.09], [-0.0, 3.16, 9.07], [2.23, 3.15, 11.29], [-0.0, 1.58, 11.29], [-6.68, 6.3, 11.29], [-4.46, 6.3, 13.52], [2.23, 4.73, 13.52], [-0.0, 3.15, 13.52], [2.23, 3.15, 15.75], [-0.0, 1.58, 15.75], [-6.68, 6.3, 15.75], [0.0, 0.0, 17.98], [2.23, 4.73, 17.98], [-4.46, 9.45, 17.98], [-6.68, 9.45, 20.2], [-4.46, 7.88, 20.2], [-6.68, 6.3, 20.2], [4.45, 6.3, 22.43], [2.22, 4.73, 22.44], [-0.01, 3.14, 22.43], [2.2, 3.14, 24.64], [-0.03, 1.57, 24.67], [-6.7, 6.34, 24.66], [-0.02, 0.19, 27.13], [2.27, 4.66, 26.78], [-0.09, 3.19, 26.89], [-2.22, 3.12, 6.95], [0.0, 1.55, 6.91], [2.23, 6.2, 6.63], [0.0, 6.3, 9.01], [-2.23, 4.73, 9.09], [-4.46, 3.16, 9.07], [-2.23, 3.15, 11.29], [-0.0, 7.88, 11.29], [2.23, 6.3, 11.29], [-4.46, 12.6, 13.52], [-2.23, 4.73, 13.52], [-0.0, 9.45, 13.52], [-2.23, 3.15, 15.75], [-0.0, 7.88, 15.75], [2.23, 6.3, 15.75], [-0.0, 6.3, 17.98], [-2.23, 4.73, 17.98], [-0.0, 3.15, 17.98], [-2.23, 3.15, 20.2], [-0.0, 1.58, 20.2], [2.23, 6.3, 20.2], [0.0, 6.3, 22.43], [-2.22, 4.73, 22.42], [-4.45, 3.16, 22.41], [-2.24, 3.16, 24.66], [0.01, 7.89, 24.62], [2.24, 6.3, 24.68], [0.02, 6.47, 26.92], [-2.29, 4.76, 26.73], [-4.47, 3.18, 26.92], [-3.95, 8.01, 44.57], [-4.81, 11.52, 44.56], [2.42, 4.01, 43.27], [-3.37, 10.0, 43.27], [-7.36, 8.03, 43.29], [-5.97, 5.27, 43.29], [-5.08, 7.58, 42.35], [4.13, 6.44, 42.35], [-2.68, 8.55, 40.9], [-4.9, 10.15, 40.9], [1.37, 2.46, 40.93], [-6.71, 5.19, 40.93], [4.11, 6.44, 39.5], [-5.09, 7.6, 39.5], [-5.94, 5.31, 38.62], [-7.38, 7.98, 38.62], [-3.38, 10.04, 38.49], [2.38, 3.97, 38.49], [-4.79, 11.64, 37.33], [-4.05, 7.94, 37.33], [-6.27, 9.52, 35.89], [-2.56, 10.06, 35.89], [-4.29, 8.7, 34.72], [3.31, 5.31, 34.73], [-5.15, 6.4, 34.59], [-8.17, 6.88, 34.6], [1.6, 2.87, 33.72], [-2.57, 11.16, 33.72], [-4.92, 10.11, 32.32], [-2.66, 8.59, 32.28], [-5.27, 7.12, 32.21], [-0.01, 0.48, 32.23], [-2.55, 11.24, 30.93], [1.56, 2.8, 30.96], [-8.19, 6.81, 29.73], [-5.08, 6.46, 29.71], [3.26, 5.27, 29.96], [-4.29, 8.81, 29.84], [-2.47, 10.12, 28.84], [-6.42, 9.56, 28.82], [0.51, 4.85, 44.57], [-0.35, 8.37, 44.56], [-2.04, 7.16, 43.27], [1.08, 6.85, 43.27], [-2.9, 4.88, 43.29], [-1.51, 2.12, 43.29], [-0.63, 4.43, 42.35], [-0.32, 9.59, 42.35], [1.77, 5.4, 40.9], [-0.45, 6.99, 40.9], [-3.08, 5.61, 40.93], [-2.25, 2.04, 40.93], [-0.34, 9.59, 39.5], [-0.63, 4.45, 39.5], [-1.49, 2.16, 38.62], [-2.92, 4.82, 38.62], [1.07, 6.89, 38.49], [-2.07, 7.13, 38.49], [-0.34, 8.49, 37.33], [0.4, 4.79, 37.33], [-1.82, 6.37, 35.89], [1.9, 6.91, 35.89], [0.16, 5.55, 34.72], [-1.14, 8.46, 34.73], [-0.69, 3.25, 34.59], [-3.71, 3.73, 34.6], [-2.85, 6.02, 33.72], [1.88, 8.01, 33.72], [-0.46, 6.99, 32.31], [1.78, 5.42, 32.32], [-0.89, 4.05, 32.31], [-4.47, 3.64, 32.29], [1.9, 8.01, 30.87], [-2.86, 6.04, 30.85], [-3.64, 3.72, 30.0], [-0.67, 3.27, 30.02], [-1.08, 8.46, 29.88], [0.16, 5.59, 29.91], [1.95, 6.88, 28.57], [-1.87, 6.41, 28.6]], "relaxed_positions_A": [[-2.22, 9.42, 6.95], [0.0, 7.85, 6.91], [-2.23, 6.2, 6.63], [-4.45, 6.3, 9.01], [-6.68, 4.73, 9.09], [-4.46, 9.46, 9.07], [-2.23, 9.45, 11.29], [-4.46, 7.88, 11.29], [-2.23, 6.3, 11.29], [0.0, 6.3, 13.52], [-2.23, 11.03, 13.52], [-4.46, 9.45, 13.52], [-2.23, 9.45, 15.75], [-4.46, 7.88, 15.75], [-2.23, 6.3, 15.75], [-4.46, 6.3, 17.98], [-2.23, 11.03, 17.98], [0.0, 9.45, 17.98], [-2.23, 9.45, 20.2], [0.0, 7.88, 20.2], [-2.23, 6.3, 20.2], [-4.47, 6.33, 22.45], [-6.69, 4.75, 22.43], [-4.46, 9.46, 22.44], [-2.21, 9.49, 24.63], [-4.48, 7.9, 24.69], [-2.26, 6.36, 24.62], [-4.5, 6.43, 27.1], [-6.66, 4.88, 26.8], [-4.38, 9.55, 26.79], [-6.68, 9.42, 6.95], [-4.45, 7.85, 6.91], [-6.68, 6.2, 6.63], [-8.91, 6.3, 9.01], [2.23, 4.73, 9.09], [0.0, 3.16, 9.07], [2.23, 3.15, 11.29], [0.0, 1.58, 11.29], [-6.68, 6.3, 11.29], [-4.46, 6.3, 13.52], [2.23, 4.73, 13.52], [0.0, 3.15, 13.52], [2.23, 3.15, 15.75], [0.0, 1.58, 15.75], [-6.68, 6.3, 15.75], [0.0, 0.0, 17.98], [2.23, 4.73, 17.98], [-4.46, 9.45, 17.98], [-6.68, 9.45, 20.2], [-4.46, 7.88, 20.2], [-6.68, 6.3, 20.2], [4.45, 6.31, 22.44], [2.22, 4.73, 22.43], [-0.01, 3.16, 22.43], [2.18, 3.19, 24.68], [-0.01, 1.59, 24.66], [-6.7, 6.37, 24.67], [0.0, 0.18, 27.09], [2.23, 4.8, 26.8], [-0.12, 3.21, 26.91], [-2.22, 3.12, 6.95], [0.0, 1.55, 6.91], [2.23, 6.2, 6.63], [0.0, 6.3, 9.01], [-2.23, 4.73, 9.09], [-4.46, 3.16, 9.07], [-2.23, 3.15, 11.29], [0.0, 7.88, 11.29], [2.23, 6.3, 11.29], [-4.46, 12.6, 13.52], [-2.23, 4.73, 13.52], [0.0, 9.45, 13.52], [-2.23, 3.15, 15.75], [0.0, 7.88, 15.75], [2.23, 6.3, 15.75], [0.0, 6.3, 17.98], [-2.23, 4.73, 17.98], [0.0, 3.15, 17.98], [-2.23, 3.15, 20.2], [0.0, 1.58, 20.2], [2.23, 6.3, 20.2], [-0.01, 6.3, 22.42], [-2.23, 4.75, 22.42], [-4.45, 3.17, 22.41], [-2.26, 3.19, 24.68], [-0.01, 7.9, 24.62], [2.24, 6.35, 24.63], [-0.02, 6.43, 26.87], [-2.33, 4.81, 26.75], [-4.48, 3.17, 26.92], [-3.89, 7.88, 44.62], [-4.75, 11.39, 44.61], [2.48, 3.88, 43.32], [-3.32, 9.87, 43.32], [-7.3, 7.9, 43.34], [-5.91, 5.14, 43.34], [-5.03, 7.45, 42.41], [4.19, 6.3, 42.4], [-2.63, 8.42, 40.95], [-4.84, 10.02, 40.95], [1.43, 2.33, 40.98], [-6.65, 5.06, 40.98], [4.17, 6.31, 39.55], [-5.03, 7.47, 39.55], [-5.89, 5.18, 38.67], [-7.32, 7.84, 38.67], [-3.32, 9.91, 38.54], [2.44, 3.84, 38.55], [-4.74, 11.51, 37.38], [-3.99, 7.81, 37.38], [-6.22, 9.39, 35.94], [-2.5, 9.93, 35.94], [-4.24, 8.57, 34.77], [3.37, 5.18, 34.78], [-5.09, 6.27, 34.64], [-8.11, 6.75, 34.65], [1.66, 2.74, 33.77], [-2.51, 11.03, 33.77], [-4.88, 9.99, 32.35], [-2.62, 8.47, 32.33], [-5.21, 7.0, 32.26], [0.05, 0.32, 32.28], [-2.49, 11.08, 30.98], [1.62, 2.65, 31.01], [-8.15, 6.66, 29.78], [-5.02, 6.31, 29.77], [3.33, 5.09, 29.92], [-4.27, 8.68, 29.89], [-2.44, 10.03, 28.86], [-6.4, 9.29, 28.85], [0.57, 4.72, 44.62], [-0.29, 8.24, 44.61], [-1.98, 7.03, 43.32], [1.14, 6.72, 43.32], [-2.84, 4.75, 43.34], [-1.46, 1.99, 43.34], [-0.57, 4.3, 42.41], [-0.27, 9.46, 42.4], [1.83, 5.27, 40.95], [-0.39, 6.86, 40.95], [-3.03, 5.48, 40.98], [-2.2, 1.91, 40.98], [-0.29, 9.46, 39.55], [-0.58, 4.32, 39.55], [-1.43, 2.03, 38.67], [-2.86, 4.69, 38.67], [1.13, 6.76, 38.54], [-2.02, 7.0, 38.55], [-0.28, 8.36, 37.38], [0.46, 4.66, 37.38], [-1.76, 6.24, 35.94], [1.95, 6.78, 35.94], [0.22, 5.42, 34.77], [-1.08, 8.33, 34.78], [-0.63, 3.12, 34.64], [-3.66, 3.6, 34.65], [-2.8, 5.89, 33.77], [1.94, 7.88, 33.77], [-0.41, 6.88, 32.33], [1.82, 5.3, 32.34], [-0.79, 3.9, 32.36], [-4.38, 3.51, 32.33], [1.95, 7.86, 30.88], [-2.78, 5.91, 30.87], [-3.59, 3.6, 30.04], [-0.63, 3.12, 30.06], [-1.04, 8.37, 29.9], [0.23, 5.42, 29.92], [1.96, 6.73, 28.55], [-1.76, 6.32, 28.67]], "largest_force_eV_per_A": 0.028}, "notes_on_the_results": {"warnings": ["Alone, the slab of HfPdSn has states deep in its gap, as a face that isn't fully reconstructed does. Its bare levels, the dipole and the work may therefore be far from a real surface's, and so may the line-up where the crystals hardly bond."]}, "run_times": ["structure search with the learned potential PET-MAD and D3 (170 atoms): 319 s on 16 vCPUs (AMD EPYC).", "r²SCAN+rVV10 potentials and edges of a bulk crystal in our DFT code (3 atoms): 12 s on 16 vCPUs (Intel Xeon).", "HSE06 band edges of a bulk crystal in our DFT code (3 atoms): 8 s on 16 vCPUs (AMD EPYC).", "r²SCAN+rVV10 relaxation of a slab in our DFT code, 3 runs (80 to 170 atoms): 187 to 1,350 s each on 16 vCPUs (Intel Xeon).", "r²SCAN+rVV10 single point of a slab in our DFT code (170 atoms): 348 s on 60 vCPUs (AMD EPYC).", "r²SCAN+rVV10 single point of a slab in our DFT code, 2 runs (80 to 90 atoms): 126 to 161 s each on 16 vCPUs (Intel Xeon)."]}